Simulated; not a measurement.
{"formula": "Ca3YRhO6", "space_group": "R-3c", "property": "Bader charges", "method": {"name": "r²SCAN, with Bader's analysis of the density", "program": "our DFT code", "known_error": "In our tests on over 100 crystals, our DFT code's and VASP's mean charges of an element differed by 0.01 e in the median, and by about 0.3 e at most, in perchlorates, where our DFT code's match a calculation with all the electrons."}, "notes": ["A Bader charge is not an oxidation state: in a salt it's usually smaller, and in an alloy it also counts how the atoms share the space.", "Our own script averages the atoms' charges, and gives any maximum of the density on a bond between two like atoms of a non-metal or metalloid to those atoms.", "The remaining notes are on the crystal's structure and ground state.", "In our tests on compounds of Rh, Ir, Pd, Pt or Au with oxygen or a halogen, the gap in r²SCAN was typically 30 to 50% narrower than HSE06's, which may itself be too wide."], "values": {"mean_charges_e": {"Ca": 1.58, "Y": 2.08, "Rh": 1.18, "O": -1.34}, "mean_basin_volumes_Å3": {"Ca": 11.7, "Y": 12.6, "Rh": 11.1, "O": 13.5}}, "structure": {"cell": {"a": 9.339, "c": 11.086}, "sites": [["Ca", "18e", 0.3682, 0, 0.25], ["Y", "6a", 0, 0, 0.25], ["Rh", "6b", 0, 0, 0], ["O", "36f", 0.0281, 0.1894, 0.3892]], "relaxed_in": "r²SCAN", "starting_structure": "a guess, made by putting other elements into a known structure and scaling its cell"}, "ground_state": {"method": "r²SCAN", "program": "our DFT code", "energy_above_hull_meV_per_atom": 37, "magnetic_order": "none"}, "run_times": {"this_property": ["Our DFT code, r²SCAN single point with Bader charges (22 atoms, 128 k-points): 20 s on 4 vCPUs (AMD EPYC)."]}}